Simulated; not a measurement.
{"series": "Reactions with HCl in the gas: protolysis, by its H–Cl, at a precursor's I", "what_changes": "the precursor, which may be a fragment of one or the product of its earlier exchanges, and may never have been made", "about": "These values are gathered from the members' own records, and the series may have further members that aren't given here. A pair of members is compared in the methods that have both. The methods disagree on it if two put it in opposite orders, each by more than any stated margin, and it's otherwise too close to tell if one is within that margin. Signs are counted likewise. A percentage is null where the mean size is within the margin. Agreement between methods doesn't show that they're right.", "quantities": [{"quantity": "the reaction's enthalpy at 298 K, in kJ/mol", "methods_and_checks": ["Single points in def2-TZVPD in PySCF, on ωB97X-D3(BJ) structures (or in a few cases ωB97X-V's) that the learned potential OrbMol-v2 proposed, with harmonic thermal terms. Each is one reaction of free molecules in the gas, which was listed by rule, and the pair may react faster in another way. Against measurements on small molecules, ωB97M-V missed three of our five marks. Its reaction enthalpies are off by 7 kJ/mol on average (8%) in 27 cases with no transition metal, which passed, and by 20 (24%) in 14 with one, which missed. Its 16 rates of abstraction are off threefold on average, which passed. Its 12 other rates are off twentyfold, and their changes between like cases by 106%, which missed. The worst are its only two of transition metals: Ti(NMe2)4 with NH3 is ten million times too slow, for no known reason, and Fe(CO)4 with H2, which changes spin, 20,000 times too fast. Its 20 activation energies are off by 7 kJ/mol (42%), which missed. In that order CCSD(T), which lacks that Ti case, is off by 6%, 16%, elevenfold, eightfold and 21%. Four more cases have no calculated rate. Nearly all the rates are of silanes and germanes, and none is of Mo, W, Ru, Rh or Ir, nor of an exchange between centres, a silylation, an addition to an oxo or a transfer of O."], "members": [{"member": "HfI4 + HCl → HfClI3 + HI", "ωB97M-V": -18.5, "PW6B95-D3(BJ)": -12.7, "PBE0-D3(BJ)": -12.2, "r²SCAN-D4": -18.0}, {"member": "MoI4 + HCl → MoClI3 + HI (MoI4 as a triplet) (MoClI3 as a triplet)", "note": "Its own record has doubts.", "ωB97M-V": 3.5, "PW6B95-D3(BJ)": 11.7, "PBE0-D3(BJ)": 11.1, "r²SCAN-D4": 6.0}, {"member": "MoO2I2 + HCl → MoO2ClI + HI", "ωB97M-V": -2.0, "PW6B95-D3(BJ)": 3.8, "PBE0-D3(BJ)": 3.7, "r²SCAN-D4": -1.0}, {"member": "NbI5 + HCl → NbClI4 + HI", "ωB97M-V": -14.1, "PW6B95-D3(BJ)": -3.3, "PBE0-D3(BJ)": -4.5, "r²SCAN-D4": -13.4}, {"member": "SiH2I2 + HCl → SiH2ClI + HI", "ωB97M-V": -15.5, "PW6B95-D3(BJ)": -12.0, "PBE0-D3(BJ)": -9.2, "r²SCAN-D4": -14.1}, {"member": "TaClI4 + HCl → TaCl2I3 + HI", "ωB97M-V": -22.8, "PW6B95-D3(BJ)": -13.3, "PBE0-D3(BJ)": -13.9, "r²SCAN-D4": -22.3}, {"member": "TaI5 + HCl → TaClI4 + HI", "ωB97M-V": -20.8, "PW6B95-D3(BJ)": -10.9, "PBE0-D3(BJ)": -11.7, "r²SCAN-D4": -20.4}, {"member": "TiClI3 + HCl → TiCl2I2 + HI", "note": "Its own record has doubts.", "ωB97M-V": -14.3, "PBE0-D3(BJ)": -7.0, "r²SCAN-D4": -11.3}, {"member": "TiI4 + HCl → TiClI3 + HI", "note": "Its own record has doubts.", "ωB97M-V": -14.0, "PBE0-D3(BJ)": -6.7, "r²SCAN-D4": -11.4}], "agreement": {"margin": 4.0, "all methods": {"on_each_member's_sign": {"agree": 6, "disagree": 0, "too_close_to_tell": 3}, "on_each_pair's_order": {"agree": 24, "disagree": 0, "too_close_to_tell": 12}}, "PBE0-D3(BJ) against ωB97M-V": {"on_each_member's_sign": {"agree": 7, "disagree": 0, "too_close_to_tell": 2}, "on_each_pair's_order": {"agree": 25, "disagree": 0, "too_close_to_tell": 11}, "mean_difference": 7.57, "mean_absolute_difference_as_percent_of_the_mean_size": 54.3, "mean_absolute_difference_in_changes_between_members_as_percent_of_their_mean_size": 17.2}, "r²SCAN-D4 against ωB97M-V": {"on_each_member's_sign": {"agree": 7, "disagree": 0, "too_close_to_tell": 2}, "on_each_pair's_order": {"agree": 27, "disagree": 0, "too_close_to_tell": 9}, "mean_difference": 1.4, "mean_absolute_difference_as_percent_of_the_mean_size": 10.0, "mean_absolute_difference_in_changes_between_members_as_percent_of_their_mean_size": 12.4}, "PW6B95-D3(BJ) against ωB97M-V": {"on_each_member's_sign": {"agree": 4, "disagree": 0, "too_close_to_tell": 3}, "on_each_pair's_order": {"agree": 14, "disagree": 0, "too_close_to_tell": 7}, "mean_difference": 7.64, "mean_absolute_difference_as_percent_of_the_mean_size": 55.0, "mean_absolute_difference_in_changes_between_members_as_percent_of_their_mean_size": 28.0}}}, {"quantity": "the enthalpy of the fastest path's highest saddle over the free reactants at 298 K, in kJ/mol", "methods_and_checks": ["Single points in def2-TZVPD in PySCF, on ωB97X-D3(BJ) structures (or in a few cases ωB97X-V's) that the learned potential OrbMol-v2 proposed, with harmonic thermal terms. Each is one reaction of free molecules in the gas, which was listed by rule, and the pair may react faster in another way. Against measurements on small molecules, ωB97M-V missed three of our five marks. Its reaction enthalpies are off by 7 kJ/mol on average (8%) in 27 cases with no transition metal, which passed, and by 20 (24%) in 14 with one, which missed. Its 16 rates of abstraction are off threefold on average, which passed. Its 12 other rates are off twentyfold, and their changes between like cases by 106%, which missed. The worst are its only two of transition metals: Ti(NMe2)4 with NH3 is ten million times too slow, for no known reason, and Fe(CO)4 with H2, which changes spin, 20,000 times too fast. Its 20 activation energies are off by 7 kJ/mol (42%), which missed. In that order CCSD(T), which lacks that Ti case, is off by 6%, 16%, elevenfold, eightfold and 21%. Four more cases have no calculated rate. Nearly all the rates are of silanes and germanes, and none is of Mo, W, Ru, Rh or Ir, nor of an exchange between centres, a silylation, an addition to an oxo or a transfer of O."], "members": [{"member": "HfI4 + HCl → HfClI3 + HI", "ωB97M-V": 27.3, "PW6B95-D3(BJ)": 19.8, "PBE0-D3(BJ)": 12.1, "r²SCAN-D4": 10.6}, {"member": "MoI4 + HCl → MoClI3 + HI (MoI4 as a triplet) (MoClI3 as a triplet)", "note": "Its own record has doubts.", "ωB97M-V": 46.0, "PW6B95-D3(BJ)": 42.6, "PBE0-D3(BJ)": 34.4, "r²SCAN-D4": 39.3}, {"member": "MoO2I2 + HCl → MoO2ClI + HI", "ωB97M-V": 60.2, "PW6B95-D3(BJ)": 56.3, "PBE0-D3(BJ)": 47.9, "r²SCAN-D4": 45.4}, {"member": "NbI5 + HCl → NbClI4 + HI", "ωB97M-V": 23.2, "PW6B95-D3(BJ)": 13.3, "PBE0-D3(BJ)": 9.8, "r²SCAN-D4": 9.1}, {"member": "SiH2I2 + HCl → SiH2ClI + HI", "ωB97M-V": 140.7, "PW6B95-D3(BJ)": 134.8, "PBE0-D3(BJ)": 126.2, "r²SCAN-D4": 126.2}, {"member": "TaClI4 + HCl → TaCl2I3 + HI", "ωB97M-V": 18.6, "PW6B95-D3(BJ)": 10.8, "PBE0-D3(BJ)": 5.5, "r²SCAN-D4": 4.0}, {"member": "TaI5 + HCl → TaClI4 + HI", "ωB97M-V": 17.8, "PW6B95-D3(BJ)": 9.5, "PBE0-D3(BJ)": 5.2, "r²SCAN-D4": 4.7}, {"member": "TiClI3 + HCl → TiCl2I2 + HI", "note": "Its own record has doubts.", "ωB97M-V": 57.9, "PBE0-D3(BJ)": 39.7, "r²SCAN-D4": 38.8}, {"member": "TiI4 + HCl → TiClI3 + HI", "note": "Its own record has doubts.", "ωB97M-V": 59.5, "PBE0-D3(BJ)": 41.3, "r²SCAN-D4": 41.9}], "agreement": {"margin": 4.0, "all methods": {"on_each_member's_sign": {"agree": 8, "disagree": 0, "too_close_to_tell": 1}, "on_each_pair's_order": {"agree": 27, "disagree": 0, "too_close_to_tell": 9}}, "PBE0-D3(BJ) against ωB97M-V": {"on_each_member's_sign": {"agree": 9, "disagree": 0}, "on_each_pair's_order": {"agree": 31, "disagree": 0, "too_close_to_tell": 5}, "mean_difference": -14.3, "mean_absolute_difference_as_percent_of_the_mean_size": 28.6, "mean_absolute_difference_in_changes_between_members_as_percent_of_their_mean_size": 7.0}, "r²SCAN-D4 against ωB97M-V": {"on_each_member's_sign": {"agree": 8, "disagree": 0, "too_close_to_tell": 1}, "on_each_pair's_order": {"agree": 29, "disagree": 0, "too_close_to_tell": 7}, "mean_difference": -14.6, "mean_absolute_difference_as_percent_of_the_mean_size": 29.1, "mean_absolute_difference_in_changes_between_members_as_percent_of_their_mean_size": 9.5}, "PW6B95-D3(BJ) against ωB97M-V": {"on_each_member's_sign": {"agree": 7, "disagree": 0}, "on_each_pair's_order": {"agree": 18, "disagree": 0, "too_close_to_tell": 3}, "mean_difference": -6.67, "mean_absolute_difference_as_percent_of_the_mean_size": 14.0, "mean_absolute_difference_in_changes_between_members_as_percent_of_their_mean_size": 6.4}}}]}